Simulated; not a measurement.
{"series": "Adsorption of the compounds MI4 on hydroxylated α-Al₂O₃(0001), with 15.3 bridging OH per nm²", "what_changes": "the central atom M", "about": "These values are gathered from the members' own records, and the series may have further members that aren't given here. A pair of members is compared in the methods that have both. The methods disagree on it if two put it in opposite orders, each by more than any stated margin, and it's otherwise too close to tell if one is within that margin. Signs are counted likewise. A percentage is null where the mean size is within the margin. Agreement between methods doesn't show that they're right.", "quantities": [{"quantity": "adsorption energy, in eV", "methods_and_checks": ["Plane-wave PAW DFT, with one adsorbate in a periodic slab's cell. A learned potential proposed the poses, r²SCAN+rVV10 relaxed the best, and the other functionals took its lowest structure, which they relaxed again on metals and left as it was elsewhere, so another form may be lower in them. Each value is for the lowest structure found in which the adsorbate stays whole, counted from the clean slab and the free adsorbate, and is negative for binding. A member that reacted in every start, or in effect in its lowest structure, is missing. Reactions weren't searched for and no barrier was calculated, so a member with no remark on a lower product may be only metastable too. Members can also differ in their cell, as each one's coverage shows, and unlike surfaces in their slab's thickness and in how fully they're ended."], "members": [{"member": "SiI4", "note": "0.7 per nm²; hydrogen-bonded; its class is unchecked against measurements", "r²SCAN+rVV10": -0.61, "rev-vdW-DF2": -0.56, "RPBE-D3": -0.69, "HSE06-D3": -0.9, "ωB97M-V": -0.68}, {"member": "TiI4", "note": "0.7 per nm²; Ti bonded to the surface's O at 2.14 Å, hydrogen-bonded; its class is unchecked against measurements", "r²SCAN+rVV10": -1.63, "rev-vdW-DF2": -1.43, "RPBE-D3": -1.48, "HSE06-D3": -2.29, "ωB97M-V": -1.89}, {"member": "ZrI4", "note": "0.7 per nm²; Zr bonded to the surface's O at 2.24 Å, hydrogen-bonded; its class is unchecked against measurements", "r²SCAN+rVV10": -2.8, "rev-vdW-DF2": -2.55, "RPBE-D3": -2.53, "HSE06-D3": -3.44, "ωB97M-V": -3.16}, {"member": "SnI4", "note": "0.7 per nm²; hydrogen-bonded; its class is unchecked against measurements", "r²SCAN+rVV10": -0.68, "rev-vdW-DF2": -0.63, "RPBE-D3": -0.76, "HSE06-D3": -1.0, "ωB97M-V": -0.75}, {"member": "HfI4", "note": "0.7 per nm²; Hf bonded to the surface's O at 2.21 Å, hydrogen-bonded; its class is unchecked against measurements", "r²SCAN+rVV10": -2.79, "rev-vdW-DF2": -2.52, "RPBE-D3": -2.45, "HSE06-D3": -3.44, "ωB97M-V": -3.14}], "agreement": {"margin": 0.05, "all methods": {"on_each_member's_sign": {"agree": 5, "disagree": 0}, "on_each_pair's_order": {"agree": 9, "disagree": 0, "too_close_to_tell": 1}}, "rev-vdW-DF2 against r²SCAN+rVV10": {"on_each_member's_sign": {"agree": 5, "disagree": 0}, "on_each_pair's_order": {"agree": 9, "disagree": 0, "too_close_to_tell": 1}, "mean_difference": 0.164, "mean_absolute_difference_as_percent_of_the_mean_size": 9.6, "mean_absolute_difference_in_changes_between_members_as_percent_of_their_mean_size": 9.9}, "RPBE-D3 against r²SCAN+rVV10": {"on_each_member's_sign": {"agree": 5, "disagree": 0}, "on_each_pair's_order": {"agree": 9, "disagree": 0, "too_close_to_tell": 1}, "mean_difference": 0.12, "mean_absolute_difference_as_percent_of_the_mean_size": 10.8, "mean_absolute_difference_in_changes_between_members_as_percent_of_their_mean_size": 18.3}, "HSE06-D3 against r²SCAN+rVV10": {"on_each_member's_sign": {"agree": 5, "disagree": 0}, "on_each_pair's_order": {"agree": 9, "disagree": 0, "too_close_to_tell": 1}, "mean_difference": -0.512, "mean_absolute_difference_as_percent_of_the_mean_size": 30.1, "mean_absolute_difference_in_changes_between_members_as_percent_of_their_mean_size": 16.5}, "ωB97M-V against r²SCAN+rVV10": {"on_each_member's_sign": {"agree": 5, "disagree": 0}, "on_each_pair's_order": {"agree": 9, "disagree": 0, "too_close_to_tell": 1}, "mean_difference": -0.222, "mean_absolute_difference_as_percent_of_the_mean_size": 13.0, "mean_absolute_difference_in_changes_between_members_as_percent_of_their_mean_size": 13.3}}}]}